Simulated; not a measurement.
{"formula": "Bi6MnTe10", "space_group": "R-3m", "property": "band gap", "method": {"name": "HSE06, without phonons or spin–orbit coupling", "program": "dft", "known_error": "In our tests on 44 magnetic insulators of 3d metals, HSE06 missed the measured gap, mostly an edge of absorption, by 0.7 eV on average, and was usually too wide."}, "notes": ["Spin–orbit coupling, which is left out, may narrow or close this gap.", "In our tests on 266 insulators with bismuth, it took 0.45 eV off the gap in the median, and up to 1.7.", "HSE06 with spin–orbit coupling isn't set up here for magnets.", "The remaining notes are on the crystal's structure and ground state.", "The ground state's band edges weren't searched for again with spin–orbit coupling, so its gap with that may be too wide. The ground state's two gaps alone don't show whether spin–orbit coupling has inverted the bands.", "r²SCAN+rVV10 can choose the wrong magnetic order, or give one to a crystal that really has none."], "caution": "The crystal's structure or ground state is in some doubt; see the notes after the results.", "values": {"band_gap_eV": 0.91, "gap_type": "direct", "valence_top_at": "Γ", "conduction_bottom_at": "Γ", "least_direct_gap_eV": 0.91, "band_gap_with_spin_orbit_eV": null}, "structure": {"cell": {"a": 4.361, "c": 104.449}, "sites": [["Bi", "6c", 0, 0, 0.2368], ["Bi", "6c", 0, 0, 0.2984], ["Bi", "6c", 0, 0, 0.4692], ["Mn", "3a", 0, 0, 0], ["Te", "6c", 0, 0, 0.0513], ["Te", "6c", 0, 0, 0.1162], ["Te", "6c", 0, 0, 0.181], ["Te", "6c", 0, 0, 0.348], ["Te", "6c", 0, 0, 0.4133]], "relaxed_in": "r²SCAN+rVV10", "starting_structure": "a guess, made by putting other elements into another crystal's structure, and relaxing or resizing it with learned potentials"}, "ground_state": {"method": "r²SCAN+rVV10", "program": "dft", "energy_above_hull_meV_per_atom": 4, "band_gap_eV": 0.76, "band_gap_with_spin_orbit_eV": 0.05, "magnetic_order": "ferromagnetic", "kind_of_order_is_decided_in_this_method": false}, "notes_on_the_results": {"notes": ["Both edges belong to the minority spin.", "The remaining notes are on the crystal's structure and ground state.", "The magnetic order is undecided, since the lowest states are too close to rank with confidence."]}, "run_times": {"this_property": ["HSE06 single point with band energies, 2 runs (17 atoms, 25 k-points, bands at 6 k-points, spin-polarised): 77 to 78 s each on 32 vCPUs (AMD EPYC).", "PBEsol+U single point, 2 runs (17 atoms, 16 k-points, spin-polarised): 16 s each on 4 vCPUs (AMD EPYC).", "PBEsol+U search for the lowest filling of the orbitals (17 atoms, 16 k-points, spin-polarised, light settings): 58 s on 4 vCPUs (AMD EPYC).", "Together these used 89 vCPU-minutes."]}}